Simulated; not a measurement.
{"formula": "Cs2Rb4Be2O5", "space_group": "C2/m", "property": "Bader charges", "method": {"name": "r²SCAN, with Bader's analysis of the density", "program": "our DFT code", "known_error": "In our tests on over 100 crystals, our DFT code's and VASP's mean charges of an element differed by 0.01 e in the median, and by about 0.3 e at most, in perchlorates, where our DFT code's match a calculation with all the electrons."}, "notes": ["Sites are numbered by element in the order of the structure's list, and are given only where an element's atoms differ by 0.05 e or more.", "A Bader charge is not an oxidation state: in a salt it's usually smaller, and in an alloy it also counts how the atoms share the space.", "Our own script averages the atoms' charges, and gives any maximum of the density on a bond between two like atoms of a non-metal or metalloid to those atoms.", "The remaining notes are on the crystal's structure and ground state.", "The gap in r²SCAN is typically 20 to 30% too narrow, by our tests."], "values": {"mean_charges_e": {"Cs": 0.78, "Rb": 0.79, "Be": 1.73, "O": -1.64}, "charges_of_unlike_sites_e": {"O1": -1.72, "O2": -1.62}, "mean_basin_volumes_Å3": {"Cs": 34.1, "Rb": 24.1, "Be": 1.8, "O": 19.1}}, "structure": {"cell": {"a": 6.86, "b": 11.573, "c": 6.694, "beta": 97.2}, "sites": [["Cs", "4i", 0.3456, 0, 0.6982], ["Rb", "4g", 0, 0.2363, 0], ["Rb", "4h", 0, 0.2235, 0.5], ["Be", "4i", 0.1787, 0, 0.1782], ["O", "2a", 0, 0, 0], ["O", "8j", 0.2312, 0.3824, 0.7352]], "relaxed_in": "r²SCAN", "starting_structure": "a guess, made by putting other elements into another crystal's structure, and relaxing or resizing it with learned potentials"}, "ground_state": {"method": "r²SCAN", "program": "our DFT code", "energy_above_hull_meV_per_atom": 4, "magnetic_order": "none"}, "run_times": {"this_property": ["Our DFT code, r²SCAN single point with Bader charges (13 atoms, 180 k-points): 10 s on 16 vCPUs (Intel Xeon)."]}}